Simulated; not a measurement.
{"property": "segregation of a dopant, solute or vacancy to a planar fault", "host": "TiN", "host_structure": "rock-salt", "fault": "top of the slip by 1/2[1 -1 0] on (1 1 0)", "guest": "Co on a site of Ti", "series": ["Guests on sites of Ti at the top of the slip by 1/2[1 -1 0] on (1 1 0) in rock-salt TiN"], "definition": "A segregation energy is that of the cell with the guest at a site, less that with it at the reference, 11.4 Å from the fault's middle. A negative one means that the fault binds the guest. The crystal has slipped by 0.50 of the vector, where its energy is highest, so a negative one lowers the barrier to slip.", "method": "r²SCAN in our DFT code, with plane waves and PAW, in a fixed periodic cell of 120 sites, in which the faults lie 23 Å apart and the guest 7.3 Å from its images. The learned potential PET-MAD, which knows no charge, relaxed 15 starts, with the guest or its neighbours pushed off each site. r²SCAN relaxed every atom, from each ideal site, keeping each start's symmetry, with each atomic plane's centre held sideways. The plane waves faded out smoothly about a cutoff of 510 eV, with Gaussian smearing of 0.2 eV, and energies are taken to zero width. It was relaxed on 4×4×1 k-points, and its energy is on 10×10×2. Our DFT code's search for lower electronic states ran on each final structure, on the coarser mesh, and included magnetic ones. PBEsol and RPBE repeated the main sites as single points on r²SCAN's structures, at 480 and 480 eV. The structures were scaled by 0.993 for PBEsol and 1.010 for RPBE, which brings the pure host to that functional's own volume. As one of a random few per cent, r²SCAN's single points were repeated in VASP 6.6.1, at 520 eV and from our DFT code's moments, on the coarser mesh and with our DFT code's change to the finer one added. There is no spin–orbit coupling, and no vibration or temperature. Neighbours are listed out to 2.58 Å, or to 1.22 times the nearest one's distance if that is more.", "known_errors": "These segregation energies haven't been checked against measurements. Wider or longer cells, or denser k-meshes, moved the energies of ten substitutional solutes in nonmagnetic elemental metals by 0.005 eV (5%) on average, and at most by 0.02. Larger cells weren't tried in compounds. A search with three times the starts and no symmetry changed one of 13 cases drawn at random, none of them an interstitial, by over 0.01 eV. That was Ni in TiN, by 0.06, which can leave its site in several directions. A metal's expansion is an estimate, corrected by the finer mesh's stress and a guessed stiffness, and can differ by 0.05 Å from its relaxed structure's.", "segregation_energy_on_the_site_nearest_the_fault's_middle_eV": {"r2SCAN": -0.483, "PBEsol": -0.759, "RPBE": -0.599, "r2SCAN in VASP": -0.482}, "agreement": "The methods agree on the sign. They span 0.277, or 48% of their mean size.", "sites": [{"height_ang": 1.0, "segregation_energy_eV": {"r2SCAN": -0.483, "PBEsol": -0.759, "RPBE": -0.599, "r2SCAN in VASP": -0.482}, "r2SCAN": {"without_the_guest": {"neighbours_ang": "1 N at 1.997, 2 N at 2.047, 2 N at 2.116", "bader_charge_e": 1.76}, "neighbours_ang": "1 N at 1.948, 2 N at 2.125, 2 N at 2.181", "move_off_the_site_ang": 0.09, "bader_charge_e": 0.86, "moment_muB": 1.89, "segregation_on_the_coarser_mesh_eV": -0.486}}, {"height_ang": 2.41, "segregation_energy_eV": {"r2SCAN": 0.031, "PBEsol": -0.047, "RPBE": -0.018, "r2SCAN in VASP": 0.034}, "r2SCAN": {"without_the_guest": {"neighbours_ang": "2 N at 2.065, 2 N at 2.116, 2 N at 2.128", "bader_charge_e": 1.86}, "neighbours_ang": "2 N at 2.110, 2 N at 2.130, 2 N at 2.209", "move_off_the_site_ang": 0.04, "bader_charge_e": 0.98, "moment_muB": 1.99, "segregation_on_the_coarser_mesh_eV": 0.03}}, {"height_ang": 3.91, "segregation_energy_eV": {"r2SCAN": 0.047}, "r2SCAN": {"without_the_guest": {"neighbours_ang": "2 N at 2.116, 4 N at 2.124", "bader_charge_e": 1.81}, "neighbours_ang": "2 N at 2.145, 2 N at 2.167, 2 N at 2.193", "move_off_the_site_ang": 0.01, "bader_charge_e": 0.95, "moment_muB": 2.0, "segregation_on_the_coarser_mesh_eV": 0.044}}, {"height_ang": 9.9, "segregation_energy_eV": {"r2SCAN": 0.017}, "r2SCAN": {"without_the_guest": {"neighbours_ang": "6 N at 2.116", "bader_charge_e": 1.83}, "neighbours_ang": "2 N at 2.149, 2 N at 2.161, 2 N at 2.168", "move_off_the_site_ang": 0.0, "bader_charge_e": 0.97, "moment_muB": 2.02, "segregation_on_the_coarser_mesh_eV": 0.015}}, {"height_ang": 11.39, "role": "the reference", "stands_at_eV": 0.0, "r2SCAN": {"without_the_guest": {"neighbours_ang": "6 N at 2.116", "bader_charge_e": 1.83}, "neighbours_ang": "2 N at 2.150, 4 N at 2.163", "move_off_the_site_ang": 0.0, "bader_charge_e": 0.97, "moment_muB": 2.02}}], "relaxation_volume_at_the_reference_from_the_cell's_pressure_r2SCAN_ang3": -0.6, "clean_fault_r2SCAN": {"energy_mJ_per_m2": 1446, "expansion_along_the_normal_ang": 0.37, "volume_for_each_site_ang3": 9.63}, "perfect_crystal_r2SCAN": {"space_group": "Fm-3m (225)", "unstrained_cell_to_which_the_indices_refer": {"a_ang": 4.232, "b_ang": 4.232, "c_ang": 4.232, "alpha": 90.0, "beta": 90.0, "gamma": 90.0}, "bulk_modulus_at_fixed_shape_and_sites_GPa": 296}, "structures_r2SCAN": {"about": "The atoms are those nearest the guest, in Å from it, with z along the fault's normal.", "cell_ang": [[5.985, -4.232, 0.0], [5.985, 4.232, 0.0], [0.0, -2.116, 22.804]], "at_a_height_of_1.0_ang": ["Co 0.000 0.000 0.000", "N 0.000 0.000 -1.948", "N -1.508 0.000 1.498", "N 1.508 0.000 1.498", "N 0.000 2.179 0.082", "N 0.000 -2.179 0.082", "Ti 0.000 2.066 -1.895", "Ti 0.000 -2.067 -1.894", "Ti 0.000 -0.001 2.947", "Ti 2.953 0.000 0.108", "Ti -2.953 0.000 0.108", "Ti -1.489 -2.101 1.479", "Ti 1.489 -2.101 1.479", "Ti -1.489 2.101 1.481", "Ti 1.489 2.101 1.481", "N 2.985 0.000 -1.903", "N -2.985 0.000 -1.903", "Ti -1.507 0.000 -3.334", "Ti 1.507 0.000 -3.334", "N -2.993 -2.116 0.067", "N 2.993 -2.116 0.067", "N 0.000 2.115 2.996", "N 0.000 -2.115 2.996"], "at_the_reference": ["Co 0.000 0.000 0.000", "N 0.000 -2.150 0.000", "N 0.000 2.150 0.000", "N 1.533 0.000 -1.526", "N -1.533 0.000 1.526", "N 1.533 0.000 1.526", "N -1.533 0.000 -1.526", "Ti 1.492 -2.096 1.483", "Ti 1.491 -2.095 -1.484", "Ti -1.491 2.095 1.484", "Ti -1.492 2.096 -1.483", "Ti 1.491 2.095 1.484", "Ti 1.492 2.096 -1.483", "Ti -1.492 -2.096 1.483", "Ti -1.491 -2.095 -1.484", "Ti 0.000 0.001 -2.970", "Ti 0.000 -0.001 2.970", "Ti 2.975 0.000 0.000", "Ti -2.975 0.000 0.000", "N 0.000 -2.115 2.986", "N 0.000 -2.115 -2.986", "N 0.000 2.115 2.986", "N 0.000 2.115 -2.986", "N -2.993 2.116 0.000", "N 2.993 2.116 0.000"]}, "run_times": ["r²SCAN relaxation of the perfect crystal, in our DFT code (2 atoms): 21 s on 8 vCPUs (AMD EPYC).", "r²SCAN single points of the perfect crystal, in our DFT code (30 atoms): 442 s on 8 vCPUs (AMD EPYC).", "r²SCAN relaxations and single points along a slip, in our DFT code, 6 runs (30 atoms): 153 to 212 s each on 16 vCPUs (AMD EPYC).", "a search of a guest's sites and forms on the learned potential PET-MAD (120 atoms): 42 s on 16 vCPUs (AMD EPYC).", "r²SCAN runs of the wide cell without a guest, in our DFT code, 2 runs (120 atoms): 145 to 891 s each on 16 vCPUs (AMD EPYC).", "r²SCAN relaxation and single point of a guest at one site, in our DFT code, 4 runs (120 atoms): 1,097 to 2,183 s each on 16 vCPUs (AMD EPYC, Intel Xeon).", "r²SCAN relaxation and single point of a guest at one site, in our DFT code (120 atoms): 943 s on 32 vCPUs (AMD EPYC).", "PBEsol search for the perfect crystal's volume, in our DFT code (2 atoms): 8 s on 8 vCPUs (AMD EPYC).", "PBEsol single points on r²SCAN's structures, in our DFT code, 3 runs (120 atoms): 426 to 760 s each on 16 vCPUs (AMD EPYC, Intel Xeon, Intel Xeon 6975P-C).", "RPBE search for the perfect crystal's volume, in our DFT code (2 atoms): 6 s on 8 vCPUs (AMD EPYC).", "RPBE single points on r²SCAN's structures, in our DFT code, 3 runs (120 atoms): 652 to 1,398 s each on 16 vCPUs (Intel Xeon 6975P-C, Intel Xeon Platinum 8488C)."]}